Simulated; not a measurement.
{"film": "amorphous Ga–Zn oxide (Ga:Zn = 2:1)", "defect": "two H in an oxygen vacancy", "series": "Pairs of H in oxygen vacancies in amorphous Ga–Zn oxide (Ga:Zn = 2:1), from site to site", "method": "Plane-wave PAW DFT in our DFT code, at the one k-point (¼, ¼, ¼) and at the film's own fixed lattice. r²SCAN found the structures, with the middle of a smooth cutoff at 330 eV in the searches and then at 540 eV. HSE06, DD-PBE0 and HISS are single points at those structures, at 510 eV. DD-PBE0 has 1/ε∞ = 0.313 of exact exchange, by the film's calculated ε∞, and HISS is a double range-separated hybrid. An even number of electrons was relaxed without spin, and then tested for a lower magnetic state in r²SCAN, but in the hybrids only at saddles with a narrow gap. \"HSE06, relaxed\" is no single point, but has each structure converged again in HSE06. At each charge DFT relaxed starting structures about the site, and for a full shell that stayed there a learned potential proposed more. The lowest form at the site was taken, which needn't be the lowest in the cell. Where hops were searched, it then settled, step by step, into any lower minimum that it reaches with its electrons kept, either over less than 0.2 eV or, if that minimum is no hop away, by a way no higher than its lowest hop. Values are for the settled form unless they say otherwise. At charge 0 only forms with both H on metals were searched, and others may lie lower. At +2, which was searched less widely, the pair is H₂, or one H on metal with a hydroxyl near it. A hop moves an O or H by over 1.5 Å to another site, or changes what an H is bonded to. It keeps any trapped electrons at every minimum and saddle on its way, and in r²SCAN has a barrier back of at least 0.15 eV. Its barrier is r²SCAN's highest saddle over the start, with no zero-point energy or correction for images. Where it has several, those within 0.1 eV of that one were tested too, and some lower ones, as where its prefactor is large. Its rate adds the waiting time over any of them that lengthens the wait by a quarter or more in some method. An untested one may still be the slowest. A rate is along that one way, and counts no time in any minimum but the start. A hop's end may fall further. A single hop may be undone, so these aren't the activation energies of diffusion. Climbing-image nudged elastic bands (NEBs) ran towards the likeliest neighbouring minima. A saddle was sought at each hump, and any that converged was relaxed down both sides, until saddles, or NEBs with no hump, joined the two ends, or a few rounds had run. The lowest hops found are given, with each sort of end in turn. Rates are from harmonic transition-state theory with quantum modes and no thermal expansion, times Skodje and Truhlar's tunnelling factor for a parabolic barrier. A prefactor is one saddle's rate divided by exp(−barrier/kT), so it includes the zero-point energy, which the barrier leaves out. Every method's rate has r²SCAN's prefactor, in which any other mode within 15 cm⁻¹ of zero counts as 15. The modes are the whole cell's, at the lower cutoff. Structures and charges are r²SCAN's. In, Ga and Zn count as bonded to O within 2.65, 2.35 and 2.5 Å, and to H within 2.45, 2.2 and 2.25. A bond to O is broken or made if it passes that by 0.15 Å on both sides. Coordinates are in Å from the O, the vacant site, the H or the middle of two H.", "film's_making": "The film is modelled by 8 cubic, periodic and stoichiometric cells of 168 atoms, with no surface and no hydrogen of their own. A learned potential cooled each from a melt, at 10 K/ps from 1,900 to 700 K, at no pressure. r²SCAN relaxed the cells to zero pressure, though a cube keeps a shear stress of about 1 GPa, and aged them: it put a vacancy (neutral, and +2) or a proton at each O, or a hydride beside each metal atom, relaxed, undid that and relaxed again, and kept any form that was over 0.04 eV lower with no O–O or metal–metal bond. A wider search can still find lower ones. A sputtered or ALD film isn't made so, and its structure may differ.", "known_errors": "At 34 sites r²SCAN's search was repeated with twice the effort and another seed. Of their 50 lowest barriers, 37 stayed within 0.05 eV. The rest moved by a median of 24%, and three several-fold, mostly as the defect began in another form. At the full cutoff and with opposite finite differences, 12 hops' r²SCAN prefactors moved by 0.08 of a decade (root mean square; 20%), but the harmonic approximation itself wasn't tested. Converged again in cells eight times as large, in r²SCAN at the lower cutoff, 61 barriers moved by 0.10 eV (root mean square; 12% of their mean), and most where the defect rearranges the film widely. Nine more had saddles whose filled level lay over r²SCAN's conduction edge or within 0.3 eV of it, and at least four of those ionised. Even with their electrons kept at the defect, the nine fell by 25% on average (17% in HSE06 at those structures), and two by over 75%. At the same structures, 31 r²SCAN barriers differed in VASP by 0.05 eV (root mean square; 6%). Against the RPA at the same structures, 36 barriers of defects with H were on average 12% lower in r²SCAN, and 7 to 8% in HSE06 and DD-PBE0, while HISS's scattered by 12%. For 24 of bare vacancies, the root mean square difference was 5% in HSE06 and DD-PBE0, 10% in r²SCAN and 14% in HISS.", "lab_check": "We found no measured barrier or rate that is known to be this defect's, so these values are unchecked. Models of films' anneals and transistors' drift that were built on like calculations have missed their tests against measurements.", "cell": {"atoms": "Ga48 Zn24 O96", "side_Å": 12.69, "film's_density_g/cm³": 5.08}, "site": "cell 3, site 93 (Ga2Zn2), an O that was chosen at random, apart from its cell's others", "charges": [{"charge": "0", "start": {"vacant_O_site_in_the_perfect_film": {"its_metals_(and_how_many_O_each_has)": "Ga at 1.85 Å (4 O), Ga at 2.03 Å (5 O), Zn at 2.12 Å (5 O), Zn at 2.15 Å (5 O)", "Bader_charge_e": -1.31, "electron's_potential_energy_over_the_mean_at_O_eV": 0.14}, "hydrogen_is": "two H on metals", "hydrogen": [{"nearest_O_Å": 2.73, "its_metals": "Ga at 1.60 Å (3 O), Zn at 1.93 Å (3 O)", "other_H_Å": 2.953, "Bader_charge_e": -0.44}, {"nearest_O_Å": 2.43, "its_metals": "Ga at 1.62 Å (4 O), Zn at 1.93 Å (4 O)", "other_H_Å": 2.953, "Bader_charge_e": -0.46}]}, "search": "61 relaxations at neighbouring places, 19 NEBs and 30 saddles", "hops": [{"hop": "H moves among the metals", "saddles_on_the_way": 3, "H_moves_Å": [1.91, 2.15], "film's_change": {"furthest_move": "Ga by 1.44 Å", "move_over_0.5_Å": "1 Ga and 2 O", "bonds_broken": "2 Ga–O", "bonds_made": "2 Ga–O and 2 Zn–O"}, "saddle": {"its_unstable_mode_moves_most": "H", "hydrogen": [{"nearest_O_Å": 2.503, "its_metals": "Ga at 1.62 Å (3 O), Zn at 1.74 Å (4 O)", "other_H_Å": 2.181, "Bader_charge_e": -0.43}, {"nearest_O_Å": 2.288, "its_metals": "Ga at 1.59 Å (4 O), Ga at 2.02 Å (3 O)", "other_H_Å": 2.181, "Bader_charge_e": -0.47}], "atoms_within_3.5_Å_of_the_moving_H_xyz": "H 0.00 0.00 0.00; Ga 1.16 -1.00 -0.46; Ga -0.29 1.60 1.19; H 0.41 0.46 2.09; Ga -0.42 1.16 -1.92; O -1.17 1.92 -0.40; O 1.23 0.35 -2.00; O 0.58 -2.10 1.04; O -2.14 -0.97 1.21; Zn -2.39 -0.95 -0.68; O -1.79 -0.07 -2.33; Zn 0.29 -1.09 2.89; O 1.33 -2.31 -1.80; O 3.04 -1.13 -0.17; Zn -1.29 -2.78 1.22; O 1.07 2.90 1.33; O -1.85 1.73 2.39", "imaginary_wavenumber_cm⁻¹": 171}, "end": {"hydrogen_is": "two H on metals", "hydrogen": [{"nearest_O_Å": 2.395, "its_metals": "Ga at 1.60 Å (3 O), Zn at 1.67 Å (4 O)", "other_H_Å": 2.103, "Bader_charge_e": -0.43}, {"nearest_O_Å": 2.407, "its_metals": "Ga at 1.66 Å (4 O), Ga at 1.93 Å (3 O)", "other_H_Å": 2.103, "Bader_charge_e": -0.49}]}, "end_over_the_start_eV": {"r²SCAN": 0.24, "HSE06": 0.2, "DD-PBE0": 0.17, "HISS": 0.08, "HSE06, relaxed": 0.18}, "barrier_eV": {"r²SCAN": 0.44, "HSE06": 0.39, "DD-PBE0": 0.36, "HISS": 0.27, "HSE06, relaxed": 0.36}, "barrier's_range_across_methods": {"eV": 0.17, "percent_of_their_mean": 48}, "zero-point_change_eV": 0.01, "other_saddles_that_slow_it": [{"over_r²SCAN's_highest_eV": {"r²SCAN": -0.03, "HSE06": 0.05, "DD-PBE0": 0.1, "HISS": 0.18}, "imaginary_wavenumber_cm⁻¹": 99, "zero-point_change_eV": -0.02, "prefactor_THz": {"100 °C": 12.0, "250 °C": 12.0, "400 °C": 12.0}}, {"over_r²SCAN's_highest_eV": {"r²SCAN": -0.13, "HSE06": -0.08, "DD-PBE0": -0.07, "HISS": -0.05}, "imaginary_wavenumber_cm⁻¹": 73, "zero-point_change_eV": -0.01, "prefactor_THz": {"100 °C": 23.0, "250 °C": 27.0, "400 °C": 28.0}}], "rates": {"100 °C": {"prefactor_THz": 52.0, "log10_of_the_rate_per_second": {"r²SCAN": 7.3, "HSE06": 7.1, "DD-PBE0": 6.9, "HISS": 7.0, "HSE06, relaxed": 7.5}, "range_in_decades": 0.6, "H's_rate_over_D's": 1.0}, "250 °C": {"prefactor_THz": 69.0, "log10_of_the_rate_per_second": {"r²SCAN": 9.0, "HSE06": 8.8, "DD-PBE0": 8.7, "HISS": 8.7, "HSE06, relaxed": 9.1}, "range_in_decades": 0.4, "H's_rate_over_D's": 1.0}, "400 °C": {"prefactor_THz": 79.0, "log10_of_the_rate_per_second": {"r²SCAN": 9.9, "HSE06": 9.7, "DD-PBE0": 9.6, "HISS": 9.7, "HSE06, relaxed": 10.0}, "range_in_decades": 0.3, "H's_rate_over_D's": 1.0}}, "notes": ["Its rates, and H's over D's (in r²SCAN), count the other saddles given too, while the barrier and the prefactor beside them are those of r²SCAN's highest alone. A height over it is from single points at both saddles, as the search left them, with spin tested only at a narrow gap. Relaxed HSE06 takes HSE06's."]}, {"hop": "from two H on metals to H₂", "saddles_on_the_way": 2, "H_moves_Å": [1.6, 2.16], "film's_change": {"furthest_move": "Zn by 0.49 Å", "bonds_broken": "1 Zn–O"}, "saddle": {"its_unstable_mode_moves_most": "H", "hydrogen": [{"nearest_O_Å": 2.645, "its_metals": "Ga at 1.82 Å (3 O), Zn at 2.06 Å (3 O)", "other_H_Å": 1.053, "Bader_charge_e": -0.1}, {"nearest_O_Å": 2.619, "its_metals": "Zn at 1.65 Å (4 O)", "other_H_Å": 1.053, "Bader_charge_e": -0.3}], "atoms_within_3.5_Å_of_the_moving_H_xyz": "H 0.00 0.00 0.00; H -0.43 -0.88 0.39; Ga -0.35 1.50 -0.96; Zn 1.92 0.72 0.09; Zn -0.54 -2.12 1.47; O 2.02 -0.50 1.63; O -1.98 0.96 -1.71; O 0.14 -0.65 -2.78; O 0.00 1.58 2.48; Ga 0.42 -2.23 -1.90; O -2.72 0.59 1.24; O -0.14 3.16 -0.10; O -0.87 -0.92 3.07; O 2.83 0.54 -1.66; O -0.33 -3.30 -0.62; Ga 1.23 0.33 3.15; O 0.44 2.23 -2.63", "imaginary_wavenumber_cm⁻¹": 551}, "end": {"hydrogen_is": "H₂", "hydrogen": [{"nearest_O_Å": 2.591, "its_metals": "Zn at 2.04 Å (4 O)", "other_H_Å": 0.762, "Bader_charge_e": -0.03}, {"nearest_O_Å": 2.18, "its_metals": "Zn at 1.97 Å (4 O)", "other_H_Å": 0.762, "Bader_charge_e": 0.01}], "trapped_electrons": {"of_the_highest_filled_level": "Ga with 3 O has 24% (and gains 0.77 e), Zn with 3 O has 20% (and gains 0.41 e)", "closest_of_those_metals": "Ga–Zn at 2.41 Å, against 2.90 in the perfect film"}}, "end_over_the_start_eV": {"r²SCAN": 0.38, "HSE06": 0.37, "DD-PBE0": 0.42, "HISS": 0.45, "HSE06, relaxed": 0.37}, "barrier_eV": {"r²SCAN": 0.76, "HSE06": 0.82, "DD-PBE0": 0.9, "HISS": 0.94, "HSE06, relaxed": 0.83}, "barrier's_range_across_methods": {"eV": 0.18, "percent_of_their_mean": 21}, "zero-point_change_eV": -0.08, "rates": {"100 °C": {"prefactor_THz": 110.0, "log10_of_the_rate_per_second": {"r²SCAN": 3.8, "HSE06": 2.9, "DD-PBE0": 1.9, "HISS": 1.4, "HSE06, relaxed": 2.9}, "range_in_decades": 2.4, "H's_rate_over_D's": 2.3}, "250 °C": {"prefactor_THz": 63.0, "log10_of_the_rate_per_second": {"r²SCAN": 6.5, "HSE06": 5.9, "DD-PBE0": 5.1, "HISS": 4.8, "HSE06, relaxed": 5.8}, "range_in_decades": 1.7, "H's_rate_over_D's": 1.8}, "400 °C": {"prefactor_THz": 48.0, "log10_of_the_rate_per_second": {"r²SCAN": 8.0, "HSE06": 7.5, "DD-PBE0": 7.0, "HISS": 6.7, "HSE06, relaxed": 7.5}, "range_in_decades": 1.3, "H's_rate_over_D's": 1.6}}}, {"hop": "from two H on metals to one H on metal and a hydroxyl", "saddles_on_the_way": 1, "H_moves_Å": [2.11, 0.03], "film's_change": {"furthest_move": "Zn by 1.63 Å", "move_over_0.5_Å": "1 Zn", "bonds_broken": "2 Zn–O", "bonds_made": "2 Zn–O"}, "saddle": {"its_unstable_mode_moves_most": "H", "hydrogen": [{"nearest_O_Å": 1.324, "next_O_Å": 2.44, "between_those_O_Å": 2.97, "nearest_O's_metals": "Ga at 1.91 Å (4 O), Zn at 2.06 Å (4 O), Zn at 2.13 Å (5 O), Zn at 2.27 Å (3 O)", "its_metals": "Zn at 1.71 Å (3 O), Ga at 1.91 Å (3 O)", "other_H_Å": 3.574, "Bader_charge_e": 0.05}, {"nearest_O_Å": 2.436, "its_metals": "Ga at 1.60 Å (4 O), Zn at 2.01 Å (4 O)", "other_H_Å": 3.574, "Bader_charge_e": -0.45}], "atoms_within_3.5_Å_of_the_moving_H_xyz": "H 0.00 0.00 0.00; O 1.25 -0.01 -0.44; Zn 0.39 0.17 1.65; Ga -1.69 0.87 0.16; Zn 0.22 0.08 -2.31; O -0.97 1.65 -1.52; O -1.19 -1.31 -2.10; Ga 1.95 -1.72 -0.90; O 0.56 -2.76 -0.36; Zn -0.11 3.04 -0.35; Ga -1.37 -2.70 -0.57; Zn 2.81 1.32 -0.23; O -1.55 2.48 1.08; O 0.82 1.98 2.27; O 0.40 -1.15 3.03; O -3.32 0.35 -0.56; O 1.79 2.95 -0.44", "imaginary_wavenumber_cm⁻¹": 1284}, "end": {"hydrogen_is": "one H on metal and a hydroxyl", "hydrogen": [{"nearest_O_Å": 0.97, "next_O_Å": 2.87, "between_those_O_Å": 3.52, "nearest_O's_metals": "Ga at 1.94 Å (4 O), Zn at 2.06 Å (4 O), Zn at 2.13 Å (5 O)", "other_H_Å": 4.425, "Bader_charge_e": 0.55}, {"nearest_O_Å": 2.445, "its_metals": "Ga at 1.61 Å (4 O), Zn at 1.94 Å (4 O)", "other_H_Å": 4.425, "Bader_charge_e": -0.45}], "trapped_electrons": {"in_a_bond_whose_level_is_mixed_with_r²SCAN's_highest_valence_state,_or_lies_under_it": "Ga with 3 O (and gains 0.48 e), Zn with 2 O (and gains 0.79 e)", "closest_of_those_metals": "Ga–Zn at 2.35 Å, against 2.90 in the perfect film"}}, "end_over_the_start_eV": {"r²SCAN": 0.89, "HSE06": 0.91, "DD-PBE0": 0.97, "HISS": 1.06, "HSE06, relaxed": 0.91}, "barrier_eV": {"r²SCAN": 1.79, "HSE06": 1.82, "DD-PBE0": 1.89, "HISS": 2.03, "HSE06, relaxed": 1.82}, "barrier's_range_across_methods": {"eV": 0.24, "percent_of_their_mean": 13}, "zero-point_change_eV": -0.07, "rates": {"100 °C": {"prefactor_THz": 490.0, "log10_of_the_rate_per_second": {"r²SCAN": -9.5, "HSE06": -9.9, "DD-PBE0": -10.8, "HISS": -12.7, "HSE06, relaxed": -9.9}, "range_in_decades": 3.2, "H's_rate_over_D's": 3.8}, "250 °C": {"prefactor_THz": 170.0, "log10_of_the_rate_per_second": {"r²SCAN": -3.0, "HSE06": -3.3, "DD-PBE0": -4.0, "HISS": -5.3, "HSE06, relaxed": -3.3}, "range_in_decades": 2.3, "H's_rate_over_D's": 2.1}, "400 °C": {"prefactor_THz": 110.0, "log10_of_the_rate_per_second": {"r²SCAN": 0.6, "HSE06": 0.4, "DD-PBE0": -0.1, "HISS": -1.1, "HSE06, relaxed": 0.4}, "range_in_decades": 1.8, "H's_rate_over_D's": 1.8}}}]}], "note_on_the_runs": "A run of rough relaxations has up to four, with the time of all and the steps of the longest.", "run_times": ["rough r²SCAN relaxations of a search, in our DFT code, 16 runs (169 atoms): 369 to 1,502 s each on 4 vCPUs (AMD EPYC, Intel Xeon).", "rough r²SCAN bands, with their saddles and descents, in our DFT code, 18 runs (169 atoms): 456 to 9,708 s each on 4 vCPUs (AMD EPYC, Intel Xeon).", "rough r²SCAN bands, with their saddles and descents, in our DFT code (169 atoms): 354 s on 8 vCPUs (AMD EPYC).", "r²SCAN saddle search and single point, in our DFT code, 3 runs (169 atoms): 255 to 439 s each on 8 vCPUs (AMD EPYC, Intel Xeon).", "single points in HSE06, DD-PBE0, HISS, with the search for lower states, in our DFT code, 6 runs (169 atoms): 36 to 51 s each on one H100.", "HSE06 saddle search and single point, in our DFT code, 3 runs (169 atoms): 24 to 40 s each on one H100.", "r²SCAN relaxation and single point, in our DFT code, 3 runs (169 atoms): 177 to 719 s each on 8 vCPUs (AMD EPYC, Intel Xeon).", "HSE06 relaxation and single point, in our DFT code, 3 runs (169 atoms): 21 to 22 s each on one H100.", "the whole cell's rough r²SCAN force constants, by finite differences, in our DFT code, 6 runs (169 atoms): 163 to 192 s each on one H100.", "single points in r²SCAN, HSE06, DD-PBE0, HISS, with the search for lower states, in our DFT code, 3 runs (169 atoms): 38 to 72 s each on one H100."]}